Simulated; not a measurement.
{"series": "Light impurities in AuAl₂, at Al vacancies", "what_changes": "the guest", "about": "These values are gathered from the members' own records, and the series may have further members that aren't given here. A pair of members is compared in the methods that have both. The methods disagree on it if two put it in opposite orders, each by more than any stated margin, and it's otherwise too close to tell if one is within that margin. Signs are counted likewise. A percentage is null where the mean size is within the margin. Agreement between methods doesn't show that they're right.", "quantities": [{"quantity": "the static solution energy from the guest's element, with the removed atom going to its own pure element, in eV", "methods_and_checks": ["Calculated in VASP, in an ideal crystal, at r²SCAN's structures, which began from learned potentials' searches. The other methods are single points. We found no sound measurement for this sort of guest and host, so these values are unchecked."], "members": [{"member": "H", "note": "The guest's element is taken as H₂ gas.", "r²SCAN": 2.23, "r²SCAN+rVV10": 2.28, "PBEsol": 2.11, "RPBE": 1.99}, {"member": "He", "note": "The guest's element is taken as He gas. The guest is hardly bound, or repelled, at the places tried near that vacancy, and one further off may bind it more.", "r²SCAN": 2.97, "r²SCAN+rVV10": 3.03, "PBEsol": 2.87, "RPBE": 2.6}, {"member": "B", "note": "The guest's element is taken as α-rhombohedral B. In the lowest interstitial at least one of the host's atoms has left its own site, which may take a high barrier. The values assume that such an atom stays near, though it may go off altogether and leave the guest with a vacancy. That vacancy isn't a plain one: with the guest a host atom takes another element's site. Its own record lists a doubt.", "r²SCAN": 2.48, "r²SCAN+rVV10": 2.45, "PBEsol": 2.35, "RPBE": 2.2}, {"member": "C", "note": "The guest's element is taken as diamond, which is not its standard state. That vacancy isn't a plain one: with the guest a host atom leaves its site.", "r²SCAN": 3.75, "r²SCAN+rVV10": 3.77, "PBEsol": 3.79, "RPBE": 3.43}, {"member": "N", "note": "The guest's element is taken as N₂ gas. That vacancy isn't a plain one: with the guest a host atom takes another element's site.", "r²SCAN": 1.95, "r²SCAN+rVV10": 1.85, "PBEsol": 1.75, "RPBE": 1.92}, {"member": "O", "note": "The guest's element is taken as O₂ gas. That vacancy isn't a plain one: with the guest a host atom takes another element's site.", "r²SCAN": -0.88, "r²SCAN+rVV10": -0.94, "PBEsol": -0.87, "RPBE": -0.78}, {"member": "F", "note": "The guest's element is taken as F₂ gas. Its own record lists a doubt.", "r²SCAN": -0.89, "r²SCAN+rVV10": -0.87, "PBEsol": -0.61, "RPBE": -0.81}, {"member": "P", "note": "The guest's element is taken as P₂ gas, which is not its standard state. In the lowest interstitial at least one of the host's atoms has left its own site, which may take a high barrier. The values assume that such an atom stays near, though it may go off altogether and leave the guest with a vacancy. By the quicker settings, the guest in the undisturbed crystal lies about 0.4 eV higher, and would have a higher solution energy, a stronger binding to vacancies and perhaps a lower barrier, by up to that much. Its own record lists a doubt.", "r²SCAN": 0.36, "r²SCAN+rVV10": 0.16, "PBEsol": 0.06, "RPBE": 0.71}, {"member": "S", "note": "The guest's element is taken as S₂ gas, which is not its standard state. In the lowest interstitial at least one of the host's atoms has left its own site, which may take a high barrier. The values assume that such an atom stays near, though it may go off altogether and leave the guest with a vacancy. By the quicker settings, the guest in the undisturbed crystal lies about 0.4 eV higher, and would have a higher solution energy, a stronger binding to vacancies and perhaps a lower barrier, by up to that much. Its own record lists a doubt.", "r²SCAN": 1.01, "r²SCAN+rVV10": 0.84, "PBEsol": 0.72, "RPBE": 1.25}, {"member": "Cl", "note": "The guest's element is taken as Cl₂ gas. In the lowest interstitial at least one of the host's atoms has left its own site, which may take a high barrier. The values assume that such an atom stays near, though it may go off altogether and leave the guest with a vacancy. By the quicker settings, the guest in the undisturbed crystal lies about 0.8 eV higher, and would have a higher solution energy, a stronger binding to vacancies and perhaps a lower barrier, by up to that much. Its own record lists a doubt.", "r²SCAN": 1.89, "r²SCAN+rVV10": 1.77, "PBEsol": 1.77, "RPBE": 1.98}, {"member": "Ar", "note": "The guest's element is taken as Ar gas.", "r²SCAN": 5.5, "r²SCAN+rVV10": 5.42, "PBEsol": 5.23, "RPBE": 5.34}, {"member": "Br", "note": "The guest's element is taken as Br₂ gas, which is not its standard state. In the lowest interstitial at least one of the host's atoms has left its own site, which may take a high barrier. The values assume that such an atom stays near, though it may go off altogether and leave the guest with a vacancy. By the quicker settings, the guest in the undisturbed crystal lies about 1.1 eV higher, and would have a higher solution energy, a stronger binding to vacancies and perhaps a lower barrier, by up to that much. Its own record lists a doubt.", "r²SCAN": 2.34, "r²SCAN+rVV10": 2.19, "PBEsol": 2.06, "RPBE": 2.4}], "agreement": {"margin": 0.03, "all methods": {"on_each_member's_sign": {"agree": 12, "disagree": 0}, "on_each_pair's_order": {"agree": 61, "disagree": 3, "too_close_to_tell": 2}}, "r²SCAN+rVV10 against r²SCAN": {"on_each_member's_sign": {"agree": 12, "disagree": 0}, "on_each_pair's_order": {"agree": 64, "disagree": 1, "too_close_to_tell": 1}, "mean_difference": -0.0633, "mean_absolute_difference_as_percent_of_the_mean_size": 4.0, "mean_absolute_difference_in_changes_between_members_as_percent_of_their_mean_size": 5.0}, "PBEsol against r²SCAN": {"on_each_member's_sign": {"agree": 12, "disagree": 0}, "on_each_pair's_order": {"agree": 63, "disagree": 1, "too_close_to_tell": 2}, "mean_difference": -0.123, "mean_absolute_difference_as_percent_of_the_mean_size": 8.2, "mean_absolute_difference_in_changes_between_members_as_percent_of_their_mean_size": 9.0}, "RPBE against r²SCAN": {"on_each_member's_sign": {"agree": 12, "disagree": 0}, "on_each_pair's_order": {"agree": 62, "disagree": 2, "too_close_to_tell": 2}, "mean_difference": -0.04, "mean_absolute_difference_as_percent_of_the_mean_size": 8.8, "mean_absolute_difference_in_changes_between_members_as_percent_of_their_mean_size": 13.0}}}, {"quantity": "the static binding energy of an interstitial guest to the vacancy, positive where they attract, in eV", "methods_and_checks": ["Calculated in VASP, in an ideal crystal, at r²SCAN's structures, which began from learned potentials' searches. The other methods are single points. We found no sound measurement for this sort of guest and host, so these values are unchecked."], "members": [{"member": "H", "r²SCAN": 0.72, "r²SCAN+rVV10": 0.74, "PBEsol": 0.76, "RPBE": 0.69}, {"member": "He", "note": "The guest is hardly bound, or repelled, at the places tried near that vacancy, and one further off may bind it more.", "r²SCAN": 0.03, "r²SCAN+rVV10": 0.03, "PBEsol": 0.01, "RPBE": 0.04}, {"member": "B", "note": "In the lowest interstitial at least one of the host's atoms has left its own site, which may take a high barrier. The values assume that such an atom stays near, though it may go off altogether and leave the guest with a vacancy. That vacancy isn't a plain one: with the guest a host atom takes another element's site. Its own record lists a doubt.", "r²SCAN": 2.24, "r²SCAN+rVV10": 2.26, "PBEsol": 2.23, "RPBE": 2.07}, {"member": "C", "note": "That vacancy isn't a plain one: with the guest a host atom leaves its site.", "r²SCAN": 1.33, "r²SCAN+rVV10": 1.45, "PBEsol": 1.48, "RPBE": 1.16}, {"member": "N", "note": "That vacancy isn't a plain one: with the guest a host atom takes another element's site.", "r²SCAN": 1.33, "r²SCAN+rVV10": 1.42, "PBEsol": 1.48, "RPBE": 1.27}, {"member": "O", "note": "That vacancy isn't a plain one: with the guest a host atom takes another element's site.", "r²SCAN": 0.94, "r²SCAN+rVV10": 1.04, "PBEsol": 1.16, "RPBE": 0.89}, {"member": "F", "note": "Its own record lists a doubt.", "r²SCAN": 0.82, "r²SCAN+rVV10": 0.86, "PBEsol": 0.89, "RPBE": 0.77}, {"member": "P", "note": "In the lowest interstitial at least one of the host's atoms has left its own site, which may take a high barrier. The values assume that such an atom stays near, though it may go off altogether and leave the guest with a vacancy. By the quicker settings, the guest in the undisturbed crystal lies about 0.4 eV higher, and would have a higher solution energy, a stronger binding to vacancies and perhaps a lower barrier, by up to that much. Its own record lists a doubt.", "r²SCAN": 2.34, "r²SCAN+rVV10": 2.37, "PBEsol": 2.31, "RPBE": 1.97}, {"member": "S", "note": "In the lowest interstitial at least one of the host's atoms has left its own site, which may take a high barrier. The values assume that such an atom stays near, though it may go off altogether and leave the guest with a vacancy. By the quicker settings, the guest in the undisturbed crystal lies about 0.4 eV higher, and would have a higher solution energy, a stronger binding to vacancies and perhaps a lower barrier, by up to that much. Its own record lists a doubt.", "r²SCAN": 1.97, "r²SCAN+rVV10": 2.06, "PBEsol": 2.08, "RPBE": 1.64}, {"member": "Cl", "note": "In the lowest interstitial at least one of the host's atoms has left its own site, which may take a high barrier. The values assume that such an atom stays near, though it may go off altogether and leave the guest with a vacancy. By the quicker settings, the guest in the undisturbed crystal lies about 0.8 eV higher, and would have a higher solution energy, a stronger binding to vacancies and perhaps a lower barrier, by up to that much. Its own record lists a doubt.", "r²SCAN": 2.27, "r²SCAN+rVV10": 2.35, "PBEsol": 2.37, "RPBE": 2.03}, {"member": "Ar", "r²SCAN": 2.89, "r²SCAN+rVV10": 2.88, "PBEsol": 2.46, "RPBE": 2.41}, {"member": "Br", "note": "In the lowest interstitial at least one of the host's atoms has left its own site, which may take a high barrier. The values assume that such an atom stays near, though it may go off altogether and leave the guest with a vacancy. By the quicker settings, the guest in the undisturbed crystal lies about 1.1 eV higher, and would have a higher solution energy, a stronger binding to vacancies and perhaps a lower barrier, by up to that much. Its own record lists a doubt.", "r²SCAN": 2.54, "r²SCAN+rVV10": 2.63, "PBEsol": 2.66, "RPBE": 2.27}], "agreement": {"margin": 0.03, "all methods": {"on_each_member's_sign": {"agree": 11, "disagree": 0, "too_close_to_tell": 1}, "on_each_pair's_order": {"agree": 61, "disagree": 4, "too_close_to_tell": 1}}, "r²SCAN+rVV10 against r²SCAN": {"on_each_member's_sign": {"agree": 11, "disagree": 0, "too_close_to_tell": 1}, "on_each_pair's_order": {"agree": 63, "disagree": 0, "too_close_to_tell": 3}, "mean_difference": 0.0558, "mean_absolute_difference_as_percent_of_the_mean_size": 3.6, "mean_absolute_difference_in_changes_between_members_as_percent_of_their_mean_size": 4.9}, "PBEsol against r²SCAN": {"on_each_member's_sign": {"agree": 11, "disagree": 0, "too_close_to_tell": 1}, "on_each_pair's_order": {"agree": 62, "disagree": 2, "too_close_to_tell": 2}, "mean_difference": 0.0392, "mean_absolute_difference_as_percent_of_the_mean_size": 7.5, "mean_absolute_difference_in_changes_between_members_as_percent_of_their_mean_size": 15.8}, "RPBE against r²SCAN": {"on_each_member's_sign": {"agree": 11, "disagree": 0, "too_close_to_tell": 1}, "on_each_pair's_order": {"agree": 62, "disagree": 2, "too_close_to_tell": 2}, "mean_difference": -0.184, "mean_absolute_difference_as_percent_of_the_mean_size": 11.5, "mean_absolute_difference_in_changes_between_members_as_percent_of_their_mean_size": 17.6}}}]}